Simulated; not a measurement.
{"series": "Substitutional V at the 1/2⟨111⟩ 71° mixed dislocation in bcc elements", "what_changes": "the host", "about": "These values are gathered from the members' own records, and the series may have further members that aren't given here. A pair of members is compared in the methods that have both. The methods disagree on it if two put it in opposite orders, each by more than any stated margin, and it's otherwise too close to tell if one is within that margin. Signs are counted likewise. A percentage is null where the mean size is within the margin. Agreement between methods doesn't show that they're right.", "quantities": [{"quantity": "the binding energy at the best place found, in eV (positive for attraction)", "methods_and_checks": ["Plane-wave PAW DFT, on periodic arrays of dislocations 1 to 4 nm apart. PBEsol relaxed the structures, or RPBE those of Fe, Co and Ni, and the other methods are single points. This kind of calculation narrowly missed its check against measurements. r²SCAN gave 9 of 13 bindings within a factor of 1.5 (median error 18%), while H in Al, N in Fe, O in Ta and Ag in Al were 36 to 70% too weak. Differences between like cases had 13 of 16 signs right, but a median error of 53%, where 50% was allowed. That covers only the hosts Al, Fe, Ni, Cu, Ag, Ta and W."], "members": [{"member": "Nb", "note": "Its record lists doubts.", "PBEsol": 0.47, "r²SCAN": 0.37, "RPBE": 0.43}, {"member": "Mo", "PBEsol": 0.31, "r²SCAN": 0.33, "RPBE": 0.27}, {"member": "Ta", "PBEsol": 0.59, "r²SCAN": 0.53, "RPBE": 0.54}, {"member": "W", "PBEsol": 0.43, "r²SCAN": 0.43, "RPBE": 0.37}], "agreement": {"margin": 0.03, "all methods": {"on_each_member's_sign": {"agree": 4, "disagree": 0}, "on_each_pair's_order": {"agree": 5, "disagree": 1}}, "r²SCAN against PBEsol": {"on_each_member's_sign": {"agree": 4, "disagree": 0}, "on_each_pair's_order": {"agree": 5, "disagree": 1}, "mean_difference": -0.035, "mean_absolute_difference_as_percent_of_the_mean_size": 10.0, "mean_absolute_difference_in_changes_between_members_as_percent_of_their_mean_size": 47.7}, "RPBE against PBEsol": {"on_each_member's_sign": {"agree": 4, "disagree": 0}, "on_each_pair's_order": {"agree": 6, "disagree": 0}, "mean_difference": -0.0475, "mean_absolute_difference_as_percent_of_the_mean_size": 10.6, "mean_absolute_difference_in_changes_between_members_as_percent_of_their_mean_size": 8.0}}}]}